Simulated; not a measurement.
{"series": "Adsorption of pyridine on H-ended (100) faces, beyond DFT", "what_changes": "the semiconductor", "about": "These values are gathered from the members' own records, and the series may have further members that aren't given here. A pair of members is compared in the methods that have both. The methods disagree on it if two put it in opposite orders, each by more than any stated margin, and it's otherwise too close to tell if one is within that margin. Signs are counted likewise. A percentage is null where the mean size is within the margin. Agreement between methods doesn't show that they're right.", "quantities": [{"quantity": "adsorption energy, in eV", "methods_and_checks": ["Plane-wave PAW DFT, with one adsorbate in a periodic slab's cell. A learned potential proposed the poses, r²SCAN+rVV10 relaxed the best, and the other functionals took its lowest structure, which they relaxed again on metals and left as it was elsewhere, so another form may be lower in them. Each value is for the lowest structure found in which the adsorbate stays whole, counted from the clean slab and the free adsorbate, and is negative for binding. A member that reacted in every start, or in effect in its lowest structure, is missing. Reactions weren't searched for and no barrier was calculated, so a member with no remark on a lower product may be only metastable too. Members can also differ in their cell, as each one's coverage shows, and unlike surfaces in their slab's thickness and in how fully they're ended. The methods beyond DFT are single points on r²SCAN+rVV10's structures. The RPA takes the whole slab and PBEsol's orbitals, and rSE adds renormalised single excitations. A CCSD(T)-corrected value is RPA+rSE's on the slab, or failing that r²SCAN+rVV10's, plus CCSD(T)'s difference from it on a capped cluster."], "members": [{"member": "Si(100)-(2×1), with one H on each dimer atom", "note": "0.8 per nm²; no bond to the surface; in r²SCAN+rVV10 its class is unchecked against measurements; in CCSD(T) its class is unchecked against measurements", "CCSD(T)-corrected": -0.3, "RPA+rSE": -0.31, "RPA": -0.23, "r²SCAN+rVV10": -0.3, "rev-vdW-DF2": -0.28, "RPBE-D3": -0.27, "HSE06-D3": -0.34, "ωB97M-V": -0.36}, {"member": "Si₀.₅Ge₀.₅(100)-(2×1), with one H on each dimer atom", "note": "0.8 per nm²; no bond to the surface; in r²SCAN+rVV10 its class is unchecked against measurements; in RPA+rSE its class is unchecked against measurements", "RPA+rSE": -0.33, "RPA": -0.25, "r²SCAN+rVV10": -0.32, "rev-vdW-DF2": -0.29, "RPBE-D3": -0.29, "HSE06-D3": -0.37, "ωB97M-V": -0.38}], "agreement": {"margin": 0.05, "all methods": {"on_each_member's_sign": {"agree": 2, "disagree": 0}, "on_each_pair's_order": {"agree": 0, "disagree": 0, "too_close_to_tell": 1}}, "RPA against RPA+rSE": {"on_each_member's_sign": {"agree": 2, "disagree": 0}, "on_each_pair's_order": {"agree": 0, "disagree": 0, "too_close_to_tell": 1}, "mean_difference": 0.08, "mean_absolute_difference_as_percent_of_the_mean_size": 25.0, "mean_absolute_difference_in_changes_between_members_as_percent_of_their_mean_size": null}, "r²SCAN+rVV10 against RPA+rSE": {"on_each_member's_sign": {"agree": 2, "disagree": 0}, "on_each_pair's_order": {"agree": 0, "disagree": 0, "too_close_to_tell": 1}, "mean_difference": 0.01, "mean_absolute_difference_as_percent_of_the_mean_size": 3.1, "mean_absolute_difference_in_changes_between_members_as_percent_of_their_mean_size": null}, "rev-vdW-DF2 against RPA+rSE": {"on_each_member's_sign": {"agree": 2, "disagree": 0}, "on_each_pair's_order": {"agree": 0, "disagree": 0, "too_close_to_tell": 1}, "mean_difference": 0.035, "mean_absolute_difference_as_percent_of_the_mean_size": 10.9, "mean_absolute_difference_in_changes_between_members_as_percent_of_their_mean_size": null}, "RPBE-D3 against RPA+rSE": {"on_each_member's_sign": {"agree": 2, "disagree": 0}, "on_each_pair's_order": {"agree": 0, "disagree": 0, "too_close_to_tell": 1}, "mean_difference": 0.04, "mean_absolute_difference_as_percent_of_the_mean_size": 12.5, "mean_absolute_difference_in_changes_between_members_as_percent_of_their_mean_size": null}, "HSE06-D3 against RPA+rSE": {"on_each_member's_sign": {"agree": 2, "disagree": 0}, "on_each_pair's_order": {"agree": 0, "disagree": 0, "too_close_to_tell": 1}, "mean_difference": -0.035, "mean_absolute_difference_as_percent_of_the_mean_size": 10.9, "mean_absolute_difference_in_changes_between_members_as_percent_of_their_mean_size": null}, "ωB97M-V against RPA+rSE": {"on_each_member's_sign": {"agree": 2, "disagree": 0}, "on_each_pair's_order": {"agree": 0, "disagree": 0, "too_close_to_tell": 1}, "mean_difference": -0.05, "mean_absolute_difference_as_percent_of_the_mean_size": 15.6, "mean_absolute_difference_in_changes_between_members_as_percent_of_their_mean_size": null}}}]}